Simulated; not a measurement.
{"series": "The 180° wall on (100), with the tetragonal pattern reversed and the polar layers in register, moving so that the threefold oxygens pass through the cations' plane, into the next tetrahedron along c, with Si in place of a cation, neutral, at (0, 0, 0) of the non-polar parent's cell, in a supercell of 192 sites", "what_changes": "the crystal", "about": "These values are gathered from the members' own records, and the series may have further members that aren't given here. A pair of members is compared in the methods that have both. The methods disagree on it if two put it in opposite orders, each by more than any stated margin, and it's otherwise too close to tell if one is within that margin. Signs are counted likewise. A percentage is null where the mean size is within the margin. Agreement between methods doesn't show that they're right.", "quantities": [{"quantity": "the defect's binding energy to the wall, in eV", "methods_and_checks": ["Plane-wave PAW DFT at 0 K in the DFT code. The structures are r²SCAN+rVV10's, and the other methods are single points on those, scaled to their own lattices. No measured binding energy was found. In cells of 1.5 to 2.25 times the area, those of 54 cases in wurtzites changed on average by 7% of their mean size (one more took another form), three in PbTiO₃ by 27% and nine in HfO₂ by 23%."], "members": [{"member": "HfO₂", "note": "Deep in A the defect shifted 1 of the rows beside it by over a third of a reversal. Deep in B the defect shifted 1 of the rows beside it by over a third of a reversal. The defect's own distortion blurs where the wall lies, so the wall's places are only numbered, as the bands join them. A wall can slide as it relaxes, and several starts can end as one, so the numbered places needn't be those where it was put, nor evenly spaced. At its lowest place the wall is partway through a step. Holding it there costs more for a larger area, so the binding depends on the defects' spacing."}, {"member": "Hf₀.₅Zr₀.₅O₂ (ordered, in planes that alternate along c)", "note": "Deep in A the defect shifted 1 of the rows beside it by over a third of a reversal. Deep in B the defect shifted 1 of the rows beside it by over a third of a reversal. The defect's own distortion blurs where the wall lies, so the wall's places are only numbered, as the bands join them. A wall can slide as it relaxes, and several starts can end as one, so the numbered places needn't be those where it was put, nor evenly spaced."}, {"member": "ZrO₂", "note": "Deep in A the defect shifted 1 of the rows beside it by over a third of a reversal. Deep in B the defect shifted 1 of the rows beside it by over a third of a reversal. The defect's own distortion blurs where the wall lies, so the wall's places are only numbered, as the bands join them. A wall can slide as it relaxes, and several starts can end as one, so the numbered places needn't be those where it was put, nor evenly spaced. By symmetry the defect's site is alike in both domains, so the 0.03 eV between them comes from the cell's size, the walls' potential or a missed form."}], "agreement": {"margin": 0.02, "all methods": {"on_each_member's_sign": {"agree": 2, "disagree": 0, "too_close_to_tell": 1}, "on_each_pair's_order": {"agree": 3, "disagree": 0}}}}, {"quantity": "the highest climb to pass the defect, in the harder direction, less the clean wall's barrier, in eV"}]}